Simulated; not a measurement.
{"series": "Reactions of ScCp2Cl in the gas: abstraction at Sc–Cl", "what_changes": "the other molecule", "about": "These values are gathered from the members' own records, and the series may have further members that aren't given here. A pair of members is compared in the methods that have both. The methods disagree on it if two put it in opposite orders, each by more than any stated margin, and it's otherwise too close to tell if one is within that margin. Signs are counted likewise. A percentage is null where the mean size is within the margin. Agreement between methods doesn't show that they're right.", "quantities": [{"quantity": "the reaction's enthalpy at 298 K, in kJ/mol", "methods_and_checks": ["Single points in def2-TZVPD in PySCF, on ωB97X-D3(BJ) structures (or in a few cases ωB97X-V's) that the learned potential OrbMol-v2 proposed, with harmonic thermal terms. Each is one reaction of free molecules in the gas, which was listed by rule, and the pair may react faster in another way. Against measurements on small molecules, ωB97M-V missed three of our five marks. Its reaction enthalpies are off by 7 kJ/mol on average (8%) in 27 cases with no transition metal, which passed, and by 20 (24%) in 14 with one, which missed. Its 16 rates of abstraction are off threefold on average, which passed. Its 12 other rates are off twentyfold, and their changes between like cases by 106%, which missed. The worst are its only two of transition metals: Ti(NMe2)4 with NH3 is ten million times too slow, for no known reason, and Fe(CO)4 with H2, which changes spin, 20,000 times too fast. Its 20 activation energies are off by 7 kJ/mol (42%), which missed. In that order CCSD(T), which lacks that Ti case, is off by 6%, 16%, elevenfold, eightfold and 21%. Four more cases have no calculated rate. Nearly all the rates are of silanes and germanes, and none is of Mo, W, Ru, Rh or Ir, nor of an exchange between centres, a silylation, an addition to an oxo or a transfer of O."], "members": [{"member": "ScCp2Cl + CH3 → ScCp2 + CH3Cl (Cp is cyclopentadienyl, C5H5)", "ωB97M-V": 125.6, "PW6B95-D3(BJ)": 130.0, "PBE0-D3(BJ)": 127.4, "r²SCAN-D4": 153.2}, {"member": "ScCp2Cl + GeH3 → ScCp2 + GeH3Cl (Cp is cyclopentadienyl, C5H5)", "ωB97M-V": 72.5, "PW6B95-D3(BJ)": 75.7, "PBE0-D3(BJ)": 73.2, "r²SCAN-D4": 87.2}, {"member": "ScCp2Cl + H → ScCp2 + HCl (Cp is cyclopentadienyl, C5H5)", "ωB97M-V": 49.2, "PW6B95-D3(BJ)": 56.1, "PBE0-D3(BJ)": 55.4, "r²SCAN-D4": 62.1}, {"member": "ScCp2Cl + SiCl3 → ScCp2 + SiCl4 (Cp is cyclopentadienyl, C5H5)", "note": "Its own record has doubts.", "ωB97M-V": 16.3, "PW6B95-D3(BJ)": 34.7, "PBE0-D3(BJ)": 31.9, "r²SCAN-D4": 45.0}, {"member": "ScCp2Cl + SiH3 → ScCp2 + SiH3Cl (Cp is cyclopentadienyl, C5H5)", "note": "Its own record has doubts.", "ωB97M-V": 18.8, "PW6B95-D3(BJ)": 30.1, "PBE0-D3(BJ)": 31.3, "r²SCAN-D4": 44.7}], "agreement": {"margin": 4.0, "all methods": {"on_each_member's_sign": {"agree": 5, "disagree": 0}, "on_each_pair's_order": {"agree": 9, "disagree": 0, "too_close_to_tell": 1}}, "PW6B95-D3(BJ) against ωB97M-V": {"on_each_member's_sign": {"agree": 5, "disagree": 0}, "on_each_pair's_order": {"agree": 9, "disagree": 0, "too_close_to_tell": 1}, "mean_difference": 8.84, "mean_absolute_difference_as_percent_of_the_mean_size": 15.7, "mean_absolute_difference_in_changes_between_members_as_percent_of_their_mean_size": 13.7}, "PBE0-D3(BJ) against ωB97M-V": {"on_each_member's_sign": {"agree": 5, "disagree": 0}, "on_each_pair's_order": {"agree": 9, "disagree": 0, "too_close_to_tell": 1}, "mean_difference": 7.36, "mean_absolute_difference_as_percent_of_the_mean_size": 13.0, "mean_absolute_difference_in_changes_between_members_as_percent_of_their_mean_size": 14.9}, "r²SCAN-D4 against ωB97M-V": {"on_each_member's_sign": {"agree": 5, "disagree": 0}, "on_each_pair's_order": {"agree": 9, "disagree": 0, "too_close_to_tell": 1}, "mean_difference": 22.0, "mean_absolute_difference_as_percent_of_the_mean_size": 38.9, "mean_absolute_difference_in_changes_between_members_as_percent_of_their_mean_size": 16.3}}}, {"quantity": "the enthalpy of the fastest path's highest saddle over the free reactants at 298 K, in kJ/mol", "methods_and_checks": ["Single points in def2-TZVPD in PySCF, on ωB97X-D3(BJ) structures (or in a few cases ωB97X-V's) that the learned potential OrbMol-v2 proposed, with harmonic thermal terms. Each is one reaction of free molecules in the gas, which was listed by rule, and the pair may react faster in another way. Against measurements on small molecules, ωB97M-V missed three of our five marks. Its reaction enthalpies are off by 7 kJ/mol on average (8%) in 27 cases with no transition metal, which passed, and by 20 (24%) in 14 with one, which missed. Its 16 rates of abstraction are off threefold on average, which passed. Its 12 other rates are off twentyfold, and their changes between like cases by 106%, which missed. The worst are its only two of transition metals: Ti(NMe2)4 with NH3 is ten million times too slow, for no known reason, and Fe(CO)4 with H2, which changes spin, 20,000 times too fast. Its 20 activation energies are off by 7 kJ/mol (42%), which missed. In that order CCSD(T), which lacks that Ti case, is off by 6%, 16%, elevenfold, eightfold and 21%. Four more cases have no calculated rate. Nearly all the rates are of silanes and germanes, and none is of Mo, W, Ru, Rh or Ir, nor of an exchange between centres, a silylation, an addition to an oxo or a transfer of O."], "members": [{"member": "ScCp2Cl + CH3 → ScCp2 + CH3Cl (Cp is cyclopentadienyl, C5H5)", "ωB97M-V": 108.4, "PW6B95-D3(BJ)": 89.1, "PBE0-D3(BJ)": 86.4, "r²SCAN-D4": 86.4}, {"member": "ScCp2Cl + H → ScCp2 + HCl (Cp is cyclopentadienyl, C5H5)", "ωB97M-V": 25.2, "PW6B95-D3(BJ)": 27.3, "PBE0-D3(BJ)": 27.7, "r²SCAN-D4": 27.7}, {"member": "ScCp2Cl + SiH3 → ScCp2 + SiH3Cl (Cp is cyclopentadienyl, C5H5)", "note": "Its own record has doubts.", "ωB97M-V": -26.3, "PW6B95-D3(BJ)": -37.1, "PBE0-D3(BJ)": -33.7, "r²SCAN-D4": -27.9}], "agreement": {"margin": 4.0, "all methods": {"on_each_member's_sign": {"agree": 3, "disagree": 0}, "on_each_pair's_order": {"agree": 3, "disagree": 0}}, "PW6B95-D3(BJ) against ωB97M-V": {"on_each_member's_sign": {"agree": 3, "disagree": 0}, "on_each_pair's_order": {"agree": 3, "disagree": 0}, "mean_difference": -9.33, "mean_absolute_difference_as_percent_of_the_mean_size": 20.1, "mean_absolute_difference_in_changes_between_members_as_percent_of_their_mean_size": 15.9}, "PBE0-D3(BJ) against ωB97M-V": {"on_each_member's_sign": {"agree": 3, "disagree": 0}, "on_each_pair's_order": {"agree": 3, "disagree": 0}, "mean_difference": -8.97, "mean_absolute_difference_as_percent_of_the_mean_size": 19.9, "mean_absolute_difference_in_changes_between_members_as_percent_of_their_mean_size": 18.2}, "r²SCAN-D4 against ωB97M-V": {"on_each_member's_sign": {"agree": 3, "disagree": 0}, "on_each_pair's_order": {"agree": 3, "disagree": 0}, "mean_difference": -7.03, "mean_absolute_difference_as_percent_of_the_mean_size": 16.3, "mean_absolute_difference_in_changes_between_members_as_percent_of_their_mean_size": 18.2}}}]}